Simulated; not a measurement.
{"material": "Fm-3m Rb₂PbCl₆(110) on F-43m InAs(110)", "family": "junctions of semiconductors and insulators", "design": {"substrate": "InAs", "film": "Rb2PbCl6", "fit": 1}, "method": "One abrupt interface between two stoichiometric slabs in vacuum, at 0 K, with the film strained to the substrate. Indices are on the axes of each space group's standard setting. Each crystal was relaxed beforehand in r²SCAN+rVV10 in VASP. The learned potential PET-MAD ranked its faces and endings, and with D3 chose the arrangement, and but for magnetic metals and some other magnets set the film's thinning and inner displacements and each slab's far face, which DFT holds as they are. r²SCAN+rVV10 in our DFT code (PAW, 480 eV, dipole correction) relaxed up to 6 Å on each side of the interface, and the same atoms of each slab alone, for up to three pairs of endings. The values are those of the pair with the highest work of separation less the cost of its two cuts, which is the potential's less what the bare slabs gain in DFT. Band edges are those of the unstrained bulk crystals in HSE06, plus any spin–orbit shift from r²SCAN in VASP, lined up by the atoms' potentials in each slab's middle, and followed to the interface along any field there.", "check_against_measurements": {"summary": "The valence offsets were compared with published measurements on 103 pairs, whatever face was measured, and the conduction offsets on 40, many of them derived from measured gaps. They were 0.91 and 0.93 eV off (root mean square). Half of the valence offsets were within 0.38 eV, but 19 missed by over 1 eV, and the worst by 3.9 eV. Sorted afterwards, those with a face that is said to be made neutral by a partly filled plane, or with a warning of a field, did no better than predicting no change, and those with a gap of over 6 eV were about 1.2 eV off. The work and the dipole are unchecked. About a fifth of the library was added after this comparison: most of its magnets, ordered alloys and semimetals, every crystal of over 24 atoms, and those with Pr, Nd or a noble gas.", "properties": {"valence offset": {"bar": "missed, with a mean error in a change of 0.92 eV, against a bar of 0.35 and 1.76 for predicting no change", "least_change_taken_as_resolved": "0.95 eV"}, "conduction offset": {"bar": "missed, with a mean error in a change of 0.70 eV, against a bar of 0.35 and 1.42 for predicting no change", "least_change_taken_as_resolved": "0.95 eV"}}}, "known_limit": "Our DFT code often warns that a k-mesh, which is shifted off Γ, lacks the crystal's symmetry. For 107 bulk crystals with that warning, the HSE06 gaps were within 0.1 eV of VASP's. Its effect on the slabs is untested.", "warnings": ["Nothing tests how far the two crystals would react in time, or whether this interface could be grown. Other faces, endings or oxygen contents can give very different values."], "caution": "Some of these results are doubtful; see the notes after them.", "substrate": {"formula": "InAs", "space_group": "F-43m", "lattice_lengths_A": [6.088, 6.088, 6.088], "face": "(110)", "cells_in_the_ending": 1, "outer_planes_before_relaxing": "InAs, InAs at 2.2 Å", "on_the_relaxed_bare_face": "each element's outermost atom lies at a depth of 0.0 Å for As and 0.7 Å for In", "hse06_gap_eV": 0.29, "r2scan_rvv10_gap_without_spin_orbit_coupling_eV": 0.12, "spin_orbit_coupling_included": true, "bare_ionisation_energy_eV": 5.13, "bare_electron_affinity_eV": 4.84}, "film": {"formula": "Rb2PbCl6", "space_group": "Fm-3m", "lattice_lengths_A": [10.141, 10.141, 10.141], "face": "(110)", "cells_in_the_ending": 1, "outer_planes_before_relaxing": "Cl₂, Rb₂PbCl₂ at 1.8 Å (the cut goes through a plane of Cl₄, and leaves it partly filled, with Cl₂)", "on_the_relaxed_bare_face": "each element's outermost atom lies at a depth of 0.0 Å for Cl, 1.6 Å for Pb and 1.9 Å for Rb", "note": "The lattice lengths are the unstrained crystal's, and the bare levels the strained film's.", "hse06_gap_eV": 2.28, "r2scan_rvv10_gap_without_spin_orbit_coupling_eV": 1.46, "spin_orbit_coupling_included": true, "bare_ionisation_energy_eV": 8.29, "bare_electron_affinity_eV": 6.01}, "fit": "1 cell of Rb₂PbCl₆(110) on 3 of InAs(110), with [1-10] along [1-1-2], in 78.6 Å² and 129 atoms; the film is strained by +4.0% and +4.0% in the plane and −2.0% along its normal", "values": {"valence_offset_eV": -2.31, "conduction_offset_eV": -0.32, "work_of_separation_J_per_m2": 0.82, "shortest_distance_across_A": 2.23, "interface_dipole_eV": 0.86, "alignment": "a broken gap (type III), with the lower conduction edge in Rb₂PbCl₆ and the higher valence edge in InAs"}, "standard_errors": {"valence_offset_eV": 0.2, "conduction_offset_eV": 0.2, "interface_dipole_eV": 0.2}, "definitions": {"valence_offset_eV": "The film's valence edge less the substrate's.", "conduction_offset_eV": "The film's conduction edge less the substrate's.", "work_of_separation_J_per_m2": "The energy to part the interface into two relaxed slabs, with the film still strained.", "shortest_distance_across_A": "The shortest distance between an atom of the substrate and one of the film.", "interface_dipole_eV": "How far joining raises the film's levels against the substrate's, from where a common vacuum level puts them.", "standard_errors": "Rough allowances for tied endings, a field in a slab, charge in r²SCAN's bands or a semimetal's gap on the k-mesh. They aren't statistical, and leave out the method's own error."}, "search": ["the learned potential PET-MAD, with D3's dispersion, relaxed 32 placings, and has a work of separation of 0.86 J/m² for this one", "InAs ends, before relaxing and in one cell of its face, in InAs, InAs at 2.2 Å", "Rb₂PbCl₆ ends, before relaxing and in one cell of its face, in Cl₂, Rb₂PbCl₂ at 1.8 Å (the cut goes through a plane of Cl₄, and leaves it partly filled, with Cl₂)"], "other_endings": [], "bonding": "shortest distance across 2.23 Å (Cl–As, the film's atom first); contacts within 1.17 times their covalent radii and 0.7 Å of both atoms' shortest: Cl–As 1.3 per nm² at 2.23 Å, Cl–In 3.8 per nm² at 2.48–2.70 Å, Rb–As 1.3 per nm² at 3.80 Å", "structure": {"cell_A": [[4.305, 6.088, 0.0], [-8.609, 6.088, 0.0], [0.0, 0.0, 61.44]], "symbols": "In As In As In As In As In As In As In As In As In As In As In As In As In As In As In As In As In As In As In As In As In As In As In As In As In As In As In As In As In As In As In As In As In As Cl Cl Rb Rb Pb Cl Cl Cl Cl Cl Cl Rb Rb Pb Cl Cl Cl Cl Cl Cl Rb Rb Pb Cl Cl Cl Cl Cl Cl Rb Rb Pb Cl Cl Cl Cl Cl Cl Rb Rb Pb Cl Cl Cl Cl Cl Cl Rb Rb Pb Cl Cl Cl Cl Cl Cl Rb Rb Pb Cl Cl Cl Cl", "substrate_atoms": 66, "positions_from_the_learned_potential_A": [[-4.3, 6.52, 7.39], [-2.15, 7.81, 6.66], [-2.14, 9.12, 8.97], [-4.3, 10.64, 9.09], [-4.3, 6.11, 11.24], [-2.15, 7.64, 11.18], [-2.15, 9.13, 13.36], [-4.3, 10.65, 13.36], [-4.3, 6.09, 15.51], [-2.15, 7.61, 15.51], [-2.15, 9.13, 17.66], [-4.3, 4.57, 17.66], [-4.3, 6.09, 19.82], [-2.15, 7.61, 19.82], [-2.15, 9.13, 21.97], [-4.3, 10.65, 21.97], [-4.34, 6.11, 24.09], [-2.16, 7.6, 24.1], [-2.21, 9.2, 26.2], [-4.33, 10.72, 26.39], [-4.52, 6.11, 28.31], [-2.18, 7.39, 28.12], [0.0, 0.43, 7.39], [-6.45, 7.81, 6.66], [-6.45, 9.12, 8.97], [0.01, 4.55, 9.09], [0.0, 0.02, 11.24], [-6.45, 7.64, 11.18], [-6.46, 9.13, 13.36], [0.0, 4.57, 13.36], [-4.3, 12.18, 15.51], [-6.46, 7.61, 15.51], [2.15, 3.04, 17.66], [-4.3, 10.65, 17.66], [0.0, 0.0, 19.82], [-6.46, 7.61, 19.82], [2.15, 3.04, 21.97], [0.0, 4.57, 21.97], [-4.29, 12.16, 24.16], [-6.46, 7.64, 24.14], [-6.4, 9.07, 26.38], [0.0, 4.46, 26.15], [0.02, 0.42, 28.31], [-6.39, 7.85, 28.71], [0.0, 6.52, 7.39], [-2.15, 1.72, 6.66], [-2.14, 3.03, 8.97], [-4.3, 4.55, 9.09], [0.0, 6.11, 11.24], [-2.15, 1.55, 11.18], [-2.15, 3.04, 13.36], [-4.3, 4.57, 13.36], [-0.0, 6.09, 15.51], [2.15, 7.61, 15.51], [-2.15, 3.04, 17.66], [-0.0, 4.57, 17.66], [0.0, 6.09, 19.82], [2.15, 7.61, 19.82], [-2.15, 3.04, 21.97], [-4.3, 4.57, 21.97], [0.0, 6.08, 24.1], [2.15, 7.59, 24.08], [-2.2, 3.01, 26.22], [-4.33, 4.56, 26.2], [0.18, 6.09, 28.15], [-2.23, 1.72, 28.45], [1.25, 6.43, 54.78], [-0.86, 3.46, 54.78], [-1.68, 6.28, 52.88], [2.08, 3.61, 52.87], [-1.96, 1.9, 53.14], [0.13, 0.44, 53.01], [-4.04, 3.36, 53.02], [-0.94, 3.36, 51.27], [1.33, 6.53, 51.27], [-5.13, 6.53, 51.42], [-3.09, 9.44, 51.42], [0.21, 0.37, 49.56], [-4.12, 3.43, 49.57], [-4.11, 7.99, 49.59], [-2.01, 6.52, 49.55], [-6.2, 9.45, 49.55], [-3.06, 9.48, 47.82], [-5.16, 6.5, 47.82], [1.3, 6.5, 47.85], [-0.91, 3.39, 47.84], [-1.93, 6.45, 46.08], [2.33, 3.44, 46.08], [-1.95, 1.9, 46.07], [0.15, 0.43, 46.08], [-4.05, 3.37, 46.08], [-0.91, 3.39, 44.3], [1.3, 6.5, 44.3], [-5.16, 6.5, 44.33], [-3.06, 9.48, 44.33], [0.23, 0.36, 42.56], [-4.13, 3.44, 42.56], [-4.11, 7.99, 42.56], [-2.01, 6.52, 42.56], [-6.2, 9.46, 42.56], [-3.06, 9.48, 40.79], [-5.16, 6.5, 40.79], [1.3, 6.5, 40.82], [-0.91, 3.39, 40.82], [-1.93, 6.45, 39.05], [2.33, 3.44, 39.05], [-1.95, 1.9, 39.05], [0.15, 0.43, 39.05], [-4.05, 3.37, 39.05], [-0.91, 3.39, 37.28], [1.3, 6.5, 37.28], [-5.16, 6.5, 37.31], [-3.06, 9.48, 37.3], [0.2, 0.42, 35.65], [-4.15, 3.38, 35.73], [-4.09, 7.98, 35.54], [-2.03, 6.42, 35.63], [-6.13, 9.54, 35.5], [-2.94, 9.38, 33.66], [-5.16, 6.5, 33.68], [1.17, 6.68, 33.44], [-0.56, 3.18, 33.5], [-1.89, 6.29, 32.43], [-6.17, 9.5, 32.17], [-2.0, 2.08, 31.58], [4.05, 6.02, 30.93], [-3.98, 4.87, 30.35], [0.04, 4.73, 30.21], [-2.26, 8.6, 29.98]], "relaxed_positions_A": [[-4.3, 6.52, 7.39], [-2.15, 7.81, 6.66], [-2.14, 9.12, 8.97], [-4.3, 10.64, 9.09], [-4.3, 6.11, 11.24], [-2.15, 7.64, 11.18], [-2.15, 9.13, 13.36], [-4.3, 10.65, 13.36], [-4.3, 6.09, 15.51], [-2.15, 7.61, 15.51], [-2.15, 9.13, 17.66], [-4.3, 4.57, 17.66], [-4.3, 6.09, 19.82], [-2.15, 7.61, 19.82], [-2.15, 9.13, 21.97], [-4.3, 10.65, 21.97], [-4.34, 6.11, 24.1], [-2.16, 7.6, 24.1], [-2.2, 9.2, 26.2], [-4.33, 10.71, 26.4], [-4.52, 6.1, 28.33], [-2.18, 7.4, 28.14], [0.0, 0.43, 7.39], [-6.45, 7.81, 6.66], [-6.45, 9.12, 8.97], [0.01, 4.55, 9.09], [0.0, 0.02, 11.24], [-6.45, 7.64, 11.18], [-6.46, 9.13, 13.36], [0.0, 4.57, 13.36], [-4.3, 12.18, 15.51], [-6.46, 7.61, 15.51], [2.15, 3.04, 17.66], [-4.3, 10.65, 17.66], [0.0, 0.0, 19.82], [-6.46, 7.61, 19.82], [2.15, 3.04, 21.97], [0.0, 4.57, 21.97], [-4.29, 12.15, 24.17], [-6.46, 7.64, 24.15], [-6.4, 9.05, 26.41], [0.02, 4.46, 26.16], [0.04, 0.4, 28.35], [-6.39, 7.85, 28.75], [0.0, 6.52, 7.39], [-2.15, 1.72, 6.66], [-2.14, 3.03, 8.97], [-4.3, 4.55, 9.09], [0.0, 6.11, 11.24], [-2.15, 1.55, 11.18], [-2.15, 3.04, 13.36], [-4.3, 4.57, 13.36], [0.0, 6.09, 15.51], [2.15, 7.61, 15.51], [-2.15, 3.04, 17.66], [0.0, 4.57, 17.66], [0.0, 6.09, 19.82], [2.15, 7.61, 19.82], [-2.15, 3.04, 21.97], [-4.3, 4.57, 21.97], [0.01, 6.08, 24.1], [2.16, 7.59, 24.09], [-2.19, 3.02, 26.24], [-4.33, 4.56, 26.21], [0.17, 6.1, 28.17], [-2.21, 1.7, 28.47], [1.26, 6.43, 54.74], [-0.86, 3.46, 54.73], [-1.68, 6.28, 52.83], [2.08, 3.61, 52.83], [-1.96, 1.9, 53.09], [0.13, 0.44, 52.97], [-4.04, 3.36, 52.98], [-0.94, 3.36, 51.23], [1.33, 6.53, 51.23], [-5.13, 6.54, 51.38], [-3.09, 9.45, 51.38], [0.21, 0.37, 49.52], [-4.11, 3.43, 49.52], [-4.11, 7.99, 49.55], [-2.01, 6.52, 49.51], [-6.2, 9.46, 49.5], [-3.06, 9.48, 47.77], [-5.15, 6.5, 47.77], [1.3, 6.5, 47.8], [-0.9, 3.39, 47.8], [-1.92, 6.45, 46.03], [2.33, 3.44, 46.03], [-1.95, 1.9, 46.03], [0.15, 0.43, 46.03], [-4.05, 3.38, 46.03], [-0.91, 3.39, 44.26], [1.3, 6.5, 44.26], [-5.15, 6.5, 44.29], [-3.06, 9.48, 44.29], [0.23, 0.37, 42.52], [-4.13, 3.44, 42.52], [-4.1, 7.99, 42.52], [-2.0, 6.52, 42.52], [-6.2, 9.46, 42.52], [-3.06, 9.48, 40.75], [-5.15, 6.5, 40.75], [1.3, 6.5, 40.78], [-0.9, 3.39, 40.77], [-1.92, 6.45, 39.01], [2.33, 3.44, 39.01], [-1.95, 1.9, 39.01], [0.15, 0.43, 39.01], [-4.05, 3.38, 39.01], [-0.91, 3.39, 37.24], [1.3, 6.5, 37.23], [-5.15, 6.5, 37.26], [-3.06, 9.48, 37.26], [0.19, 0.43, 35.56], [-4.15, 3.38, 35.66], [-4.09, 7.98, 35.49], [-2.02, 6.44, 35.61], [-6.13, 9.52, 35.48], [-2.95, 9.39, 33.65], [-5.14, 6.5, 33.66], [1.18, 6.71, 33.43], [-0.57, 3.21, 33.52], [-1.87, 6.3, 32.39], [-6.19, 9.52, 32.15], [-1.99, 2.11, 31.55], [4.06, 6.04, 30.99], [-3.95, 4.82, 30.37], [0.02, 4.7, 30.21], [-2.29, 8.62, 30.0]], "largest_force_eV_per_A": 0.046}, "notes_on_the_results": {"warnings": ["r²SCAN all but closes InAs's gap, so its edges are less sure.", "Rb₂PbCl₆'s bare levels, and so the dipole, are those of its partly filled plane, and may be far from a real surface's. So may the line-up, where the crystals hardly bond.", "In r²SCAN's narrower gaps the two crystals' bands overlap, so charge that passes between them may make the offsets too small.", "The joined cell has rearranged, moving an atom of Cl in Rb₂PbCl₆ by 4.2 Å, and another search could end elsewhere.", "The crystals have begun to react or mix, and the values include that. These atoms have lost at least half of their shortest bonds to their own crystal, and are bonded to the other: 2 Cl of Rb₂PbCl₆ (from Pb to In) and 1 Cl of Rb₂PbCl₆ (from Pb to As)."]}, "run_times": ["structure search with the learned potential PET-MAD and D3 (129 atoms): 265 s on 16 vCPUs (AMD EPYC).", "r²SCAN+rVV10 potentials and edges of a bulk crystal in our DFT code, 2 runs (2 to 9 atoms): 4 to 5 s each on 16 vCPUs (AMD EPYC).", "HSE06 band edges of a bulk crystal in our DFT code, 2 runs (2 to 9 atoms): 6 s each on 16 vCPUs (AMD EPYC).", "r²SCAN+rVV10 relaxation of a slab in our DFT code, 3 runs (63 to 129 atoms): 74 to 347 s each on 16 vCPUs (Intel Xeon).", "r²SCAN+rVV10 single point of a slab in our DFT code, 3 runs (63 to 129 atoms): 29 to 236 s each on 16 vCPUs (AMD EPYC, Intel Xeon)."]}